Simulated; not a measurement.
{"formula": "SrY2RhO6", "space_group": "P2_1/c", "property": "magnetic ordering temperature, exchange couplings and magnons", "method": {"name": "r²SCAN fit to collinear orders' energies, with a classical Monte Carlo", "program": "The DFT code and UppASD 6.0.2", "known_error": "On insulators in our tests, it came within a quarter of the measured ordering temperature for 8 of 17, and was mostly too high."}, "notes": ["The couplings are from the energies of collinear orders, with the relaxed crystal held. 17 runs were made, in cells of up to 40 atoms. The k-meshes have 36 to 72 points.", "The magnons are from linear spin-wave theory without anisotropy.", "The Curie–Weiss temperature is much rougher than an ordering temperature, and can have the wrong sign where couplings compete.", "A coupling's neighbours are the number of such pairs that an atom of its first site has, on average.", "With the same couplings, quantum spins S would have mean-field and Curie–Weiss temperatures (S + 1)/S times as large as these classical ones.", "The remaining notes are on the crystal's structure and ground state.", "r²SCAN can choose the wrong magnetic order, or give one to a crystal that really has none."], "caution": "The crystal's structure or ground state is in some doubt; see the notes after the results.", "values": {"neel_temperature_K": 9.8, "mean_field_temperature_K": 16, "curie_weiss_temperature_K": -5.0, "model_keeps_the_order": true, "magnon_bandwidth_meV": 11, "fastest_magnon_speed_km_per_s": 5.4, "slowest_magnon_speed_km_per_s": 0.92, "mean_spins_with_what_they_induce_μB": {"Rh": 1.0}, "chief_couplings": [{"pair": "Rh–Rh", "distance_Å": 5.48, "neighbours": 2, "spins": "opposed", "J_meV": -1.3}, {"pair": "Rh–Rh", "distance_Å": 5.8, "neighbours": 4, "spins": "opposed", "J_meV": 0.22}, {"pair": "Rh–Rh", "distance_Å": 5.82, "neighbours": 4, "spins": "parallel", "J_meV": 0.36}, {"pair": "Rh–Rh", "distance_Å": 5.98, "neighbours": 2, "spins": "parallel", "J_meV": -0.02}, {"pair": "Rh–Rh", "distance_Å": 8.11, "neighbours": 2, "spins": "opposed", "J_meV": -0.48}]}, "structure": {"cell": {"a": 5.482, "b": 5.976, "c": 9.948, "beta": 123.19}, "sites": [["Y", "4e", 0.2126, 0.0372, 0.7198], ["Sr", "2a", 0, 0, 0], ["Rh", "2d", 0.5, 0, 0.5], ["O", "4e", 0.1644, 0.1539, 0.4762], ["O", "4e", 0.2247, 0.7378, 0.3828], ["O", "4e", 0.4273, 0.124, 0.2866]], "relaxed_in": "r²SCAN", "starting_structure": "a guess, made by putting other elements into a known structure and scaling its cell"}, "ground_state": {"method": "r²SCAN", "program": "dft", "energy_above_hull_meV_per_atom": 139, "magnetic_order": "antiferromagnetic"}, "notes_on_the_results": {"notes": ["They are fitted to E = −Σ J e·e over pairs of unit vectors, so a positive J favours parallel spins. There are 6 couplings, out to 8.3 Å, which take in those of longer bonds. Of the couplings, 1 is too small to tell from none, and taken as none. The fit has no separate term for one bond within that reach, at 8.11 Å, so its coupling is either missing or taken in by others. The fit misses the energies by 0.01 meV per spin, where those energies span 5.0 meV per spin.", "All of one atom's couplings add up to: Rh +4.08 meV. In such a sum each counts as positive where it favours this order. In the model, parallel spins lie 2.7 meV per spin above this order, with the structure held.", "In the model this order is stable against every small turn, so no spiral, canting or other order lies lower.", "The remaining notes are on the crystal's structure and ground state.", "The crystal's relaxation moved far from the starting structure.", "Without a U, the gap in r²SCAN of a compound with moments on an open d shell can be several times too narrow.", "The ground state leaves out spin–orbit coupling, which is strong on Rh, and can change or remove the moments, and with them the order and any gap."]}, "run_times": {"this_property": ["r²SCAN single point, 17 runs (spin-polarised): from 14 s (20 atoms, 72 k-points) to 46 s (40 atoms, 40 k-points) on 16 vCPUs (AMD EPYC), summing to 7.8 min.", "UppASD, classical Heisenberg Monte Carlo temperature scan with the model's ground state and spin waves (4 spins and 28 couplings per cell, supercells of some thousands of spins): 13 s on 16 vCPUs (Intel Xeon).", "Together these used 2.2 vCPU-hours."]}}